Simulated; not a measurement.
{"formula": "RbHP2O6", "space_group": "C2/c", "property": "orbital make-up of the electronic states", "method": {"name": "r²SCAN, with Löwdin's projections of the states", "program": "our DFT code", "known_error": "In our tests on 61 crystals, our DFT code and VASP agreed within 0.05 eV on a centre and 1 point on a share nine times in ten, but another choice of orbitals often changes a share by 10 to 60% of itself, and typically moves a centre by 0.1 eV, or by 0.3 for an early metal's d and 0.7 for a metal's p."}, "notes": ["Our DFT code projects the states on free atoms' orbitals, made orthogonal by Löwdin's method, and our own script averages over energy, so counts and shares are approximate.", "A shell's centre is the mean energy of the middle 80% of its filled states, over all its element's atoms, and its marks are the means around their 10% and 90% points. Its count includes its share of the bonds, so a formally empty shell has one too.", "What a shell has below the lowest energy that is counted, as in the 2s bands of N, O and F, is left out, so its count can be short.", "Energies are from the valence-band top, and states are counted down to −12 eV, or −17 for Rb 4p. A shell may have gaps between its marks, so its centre is a mean and needn't be a level. Weight in a distant band can pull a mark far out, and the centre too.", "The shares of the highest filled and the lowest empty state are means over any states that are degenerate with them. Those within 0.3 eV can differ, since a flatter band nearby can outweigh that state.", "These states are calculated without spin–orbit coupling, which would split Rb 4p.", "The remaining notes are on the crystal's structure and ground state.", "The gap in r²SCAN is typically 20 to 30% too narrow, by our tests."], "caution": "Some of these results are doubtful; see the notes after them.", "structure": {"cell": {"a": 10.53, "b": 12.567, "c": 4.593, "beta": 105.32}, "sites": [["Rb", "4e", 0, 0.1419, 0.25], ["H", "4e", 0, 0.6532, 0.25], ["P", "8f", 0.1907, 0.4295, 0.0838], ["O", "8f", 0.0983, 0.3397, 0.9513], ["O", "8f", 0.1468, 0.4663, 0.3771], ["O", "8f", 0.1665, 0.0893, 0.8487]], "relaxed_in": "r²SCAN", "starting_structure": "a guess, made by putting other elements into another crystal's structure, and relaxing or resizing it with learned potentials"}, "values": {"filled_shells": {"Rb 4p": {"electrons_per_atom": 6.0, "centre_eV": -7.58, "lower_mark_eV": -7.7, "upper_mark_eV": -7.3}, "H 1s": {"electrons_per_atom": 0.4, "centre_eV": -7.85, "lower_mark_eV": -9.8, "upper_mark_eV": -5.3}, "P 3p": {"electrons_per_atom": 1.2, "centre_eV": -5.45, "lower_mark_eV": -9.7, "upper_mark_eV": -1.5}, "O 2p": {"electrons_per_atom": 5.0, "centre_eV": -2.71, "lower_mark_eV": -7.5, "upper_mark_eV": -0.4}}, "shares_within_0.3_eV_of_the_valence_band_top_percent": {"O 2p": 97, "P 3p": 1, "the rest": 2}, "shares_within_0.3_eV_of_the_conduction_band_bottom_percent": {"H 1s": 3, "O 2p": 3, "P 3p": 1, "the rest": 93}, "shares_of_the_highest_filled_state_percent": {"O 2p": 97, "P 3p": 1, "the rest": 2}, "shares_of_the_lowest_empty_state_percent": {"H 1s": 3, "O 2p": 2, "the rest": 94}}, "ground_state": {"method": "r²SCAN", "program": "our DFT code", "energy_above_hull_meV_per_atom": 0, "magnetic_order": "none"}, "notes_on_the_results": {"notes": ["The highest energy at which Rb 4p holds most of the states is −7.41 eV, with no empty range between that and the next filled states.", "The rest of the states lies in shells that aren't named, such as most elements' outer s, or in no orbital, as between the atoms. At the conduction-band bottom it is so large that the named shells are a poor description. Most metals' empty p shells aren't projected on, so their neighbours' counts and shares take in part of that weight."]}, "run_times": {"this_property": ["Our DFT code, r²SCAN single point with density of states (20 atoms, 96 k-points, 637-point k-mesh for the density of states): 15 s on 16 vCPUs (AMD EPYC)."]}}